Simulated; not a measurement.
{"material": "amorphous Si₁₈Ga₇Se₅₆.₂Te₁₈.₈", "family": "chalcogenide glasses", "design": {"Ge": 0, "As": 0, "Sb": 0, "Si": 18, "Ga": 7, "chalcogens": {"Se": 75, "Te": 25}}, "nominal_atomic_percent": {"Si": 18, "Ga": 7, "Se": 56.25, "Te": 18.75}, "method": "One small cell of this glass, which a learned potential quenched from the melt. r²SCAN-D3 in the DFT code relaxed the atoms without spin, in a cell whose volume the potential had set, and HSE06 was run on the result. A gap lies between a cell's highest filled and lowest empty levels at Γ. The gap without tail states leaves about four orbitals per hundred atoms out of each band. The formation energy is from the elements' crystals, with no correction. The quench is many orders of magnitude faster than any real melt's, and the glass has no hydrogen or pores, so a deposited film may be denser or lighter. This composition may crystallise or unmix when it is really melted. In tests r²SCAN-D3 lowered the potential's resting cells by 20 to 75 meV/atom, so the potential's structures are approximate.", "check_against_measurements": "None of these values has been checked against measurements.", "atoms_in_the_cell": {"Ga": 6, "Se": 46, "Si": 15, "Te": 15}, "shows_crystalline_order": false, "formation_energy_ev_per_atom": -0.274, "r2scan_gap_ev": 0.157, "r2scan_gap_without_tail_states_ev": 1.583, "hse06_gap_ev": 0.224, "hse06_gap_without_tail_states_ev": 2.068, "relaxation": {"converged": true, "steps": 19, "energy_change_ev": -2.02, "largest_force_left_ev_per_angstrom": 0.057}, "structure_from_the_learned_potential": {"cubic_cell_side_angstrom": 13.89, "positions_angstrom": {"Ga": [[5.642, 13.504, 3.939], [4.889, 12.767, 0.522], [12.754, 12.981, 12.036], [9.683, 6.929, 2.808], [13.031, 11.521, 1.159], [10.384, 10.472, 13.861]], "Se": [[0.697, 10.736, 2.851], [10.804, 13.887, 10.957], [2.644, 11.883, 0.24], [12.918, 4.058, 0.567], [13.364, 2.82, 10.919], [12.983, 6.076, 8.125], [10.865, 11.292, 2.119], [2.414, 7.391, 7.042], [12.644, 13.799, 7.877], [11.475, 7.471, 1.33], [12.56, 6.489, 11.716], [10.702, 2.972, 8.462], [10.416, 5.005, 4.115], [12.632, 10.598, 12.754], [0.995, 13.184, 10.959], [9.722, 5.78, 6.226], [2.746, 1.717, 13.217], [7.536, 6.264, 1.913], [1.055, 8.597, 10.42], [1.879, 4.856, 10.345], [7.762, 0.647, 9.442], [1.54, 10.931, 7.603], [8.44, 2.03, 5.832], [13.487, 0.034, 0.35], [4.085, 1.605, 9.628], [8.002, 12.756, 3.875], [9.824, 8.155, 13.65], [3.948, 11.71, 4.103], [3.663, 2.878, 5.405], [5.162, 0.76, 1.93], [0.973, 5.37, 0.336], [9.14, 8.818, 4.206], [7.235, 8.218, 7.352], [9.256, 12.355, 7.233], [1.55, 2.358, 2.461], [8.653, 11.864, 12.932], [5.437, 13.077, 12.072], [10.105, 3.584, 12.061], [11.945, 10.304, 8.926], [11.258, 0.286, 4.288], [6.988, 3.959, 8.53], [4.479, 9.548, 9.412], [6.161, 2.82, 12.128], [6.361, 10.879, 1.172], [13.673, 2.89, 5.771], [12.274, 10.783, 5.518]], "Si": [[6.247, 2.306, 9.903], [1.625, 13.604, 13.082], [13.448, 9.831, 7.249], [12.267, 4.286, 12.277], [0.146, 7.589, 6.766], [11.478, 11.901, 7.348], [8.547, 2.316, 8.107], [1.645, 2.054, 4.7], [2.395, 9.063, 8.617], [4.509, 1.228, 11.861], [9.268, 13.822, 5.443], [12.957, 0.701, 5.764], [0.269, 6.475, 10.064], [8.133, 7.276, 5.493], [11.184, 2.209, 10.595]], "Te": [[8.893, 7.175, 9.05], [13.229, 7.084, 4.397], [4.111, 6.105, 10.163], [6.361, 6.027, 4.143], [4.85, 0.734, 6.23], [4.671, 9.138, 1.892], [3.604, 8.518, 13.331], [2.374, 4.781, 2.396], [8.651, 10.912, 10.604], [5.16, 11.535, 7.881], [1.33, 8.287, 2.901], [4.852, 6.137, 12.814], [5.366, 10.115, 5.524], [1.202, 13.503, 4.928], [7.687, 8.408, 11.196]]}}, "structure_relaxed_by_dft": {"cubic_cell_side_angstrom": 13.89, "positions_angstrom": {"Ga": [[5.937, 13.657, 3.492], [5.131, 12.741, 0.222], [12.837, 12.691, 12.007], [9.504, 7.23, 3.115], [12.946, 11.207, 1.068], [10.17, 10.377, 13.871]], "Se": [[0.649, 10.373, 2.699], [10.99, 13.662, 10.808], [2.853, 12.041, 0.763], [13.248, 3.917, 0.586], [13.464, 2.666, 10.796], [12.804, 6.249, 8.116], [10.839, 11.144, 2.126], [2.379, 7.423, 6.973], [12.8, 13.863, 7.812], [10.976, 7.251, 1.288], [12.665, 6.321, 11.769], [10.632, 2.894, 8.632], [9.982, 5.077, 4.125], [12.38, 10.376, 12.709], [1.178, 12.552, 11.143], [9.464, 5.528, 6.367], [2.489, 1.617, 13.039], [7.091, 6.933, 2.301], [0.947, 8.609, 10.352], [1.893, 4.871, 10.047], [7.613, 0.691, 9.454], [1.53, 10.984, 7.558], [8.41, 2.059, 5.851], [13.498, 13.595, 0.37], [3.917, 1.655, 9.442], [8.298, 13.098, 3.501], [9.376, 8.125, 13.606], [4.577, 11.548, 3.948], [3.781, 2.86, 5.617], [5.577, 0.83, 1.44], [1.344, 5.161, 0.113], [9.289, 8.916, 4.8], [7.044, 7.928, 7.833], [9.366, 12.509, 7.1], [1.864, 2.104, 2.485], [8.736, 12.188, 13.09], [5.04, 12.984, 11.715], [10.409, 3.239, 12.423], [11.888, 10.34, 8.748], [11.408, 0.382, 4.238], [6.885, 3.952, 8.461], [4.38, 9.529, 9.387], [5.892, 2.769, 12.087], [6.655, 10.836, 0.629], [13.851, 2.886, 5.804], [12.461, 11.008, 5.376]], "Si": [[6.058, 2.349, 9.842], [1.691, 13.347, 13.203], [13.456, 9.884, 7.112], [12.523, 4.091, 12.321], [0.111, 7.591, 6.675], [11.578, 12.011, 7.229], [8.48, 2.313, 8.126], [1.817, 2.04, 4.751], [2.306, 9.096, 8.538], [4.254, 1.196, 11.674], [9.374, 0.055, 5.29], [13.146, 0.7, 5.701], [0.229, 6.474, 9.987], [8.157, 7.356, 5.939], [11.269, 2.018, 10.668]], "Te": [[8.607, 7.326, 9.834], [13.19, 6.834, 4.401], [4.033, 6.209, 10.337], [6.127, 6.57, 4.606], [4.959, 0.599, 5.827], [4.985, 9.262, 1.872], [3.25, 9.003, 13.573], [2.891, 4.375, 2.001], [8.403, 11.249, 10.769], [4.969, 11.713, 8.195], [1.005, 7.913, 2.456], [4.389, 6.433, 13.03], [6.185, 10.961, 5.852], [1.342, 13.472, 4.774], [7.172, 8.903, 11.535]]}}, "run_times": ["a learned potential's quench at 0.5 K/ps in LAMMPS, 4 melts to a run, 4 runs (400 atoms): 4,539 to 4,726 s each on 4 vCPUs (AMD EPYC, Intel Xeon).", "a learned potential's quench of 6 small cells in LAMMPS (80 atoms): 264 s on 4 vCPUs (AMD EPYC).", "r²SCAN-D3 relaxation, 6 runs (77 to 82 atoms): 179 to 562 s each on 16 vCPUs (AMD EPYC, Intel Xeon).", "r²SCAN-D3 single point, 6 runs (77 to 82 atoms): 9 to 19 s each on 16 vCPUs (AMD EPYC, Intel Xeon).", "HSE06 single point, 6 runs (77 to 82 atoms): 26 to 47 s each on 16 vCPUs (AMD EPYC, Intel Xeon)."]}